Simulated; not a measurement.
{"series": "Thermal ALD from Ni(iPr-amd)2 and AlH(CH3)2", "what_changes": "the film or its face", "about": "These values are gathered from the members' own records, and the series may have further members that aren't given here. A pair of members is compared in the methods that have both. The methods disagree on it if two put it in opposite orders, each by more than any stated margin, and it's otherwise too close to tell if one is within that margin. Signs are counted likewise. A percentage is null where the mean size is within the margin. Agreement between methods doesn't show that they're right.", "quantities": [{"quantity": "the lowest temperature at which one dose of the precursor by itself leaves a C atom a nm² in broken ligands, in K", "methods_and_checks": ["Our own mean-field simulations of thermal ALD on one face of the film, every 25 °C from 50 to 650 °C, with rate constants from plane-wave DFT: rev-vdW-DF2's structures and vibrations, and each functional's single points. Doses are 10 Pa of the precursor for 2 s and 100 Pa of each co-reactant for 10 s. optB88-vdW is close kin to rev-vdW-DF2, and RPBE has no dispersion, which can give a molecule a false barrier to landing. The model has only the film's own surface and buries free carbon only where a quantity says so, so it can miss the decomposition that ends a real window. It assumes that by-products never return, so that an uphill cycle can run, that a dose of Si or B limits itself, and that just one layer of a compound film can react in a cycle, and mixes freely. It also assumes that H and a co-reactant's own species don't crowd the precursor's, though in DFT's layers they do. Many windows rest on that, so a note gives rev-vdW-DF2's value with shared crowding where it differs. Each cycle has its own list of steps, whose choice can change a carbon-bearing precursor's growth hundreds of times, and decide whether there is any. A full layer can jam, since a step's products need their whole size in it, which can give a false lack of growth. Growth can be very sensitive to those sizes: making one residue 7% smaller cut one cycle's a hundredfold, and giving fragments that differ only in H their own sizes, in place of one, moved some onsets by over 200 K, in several functionals alike. Growth counts as the film's where it's near its composition, the precursor doesn't go on depositing with its residues, and no one foreign solid stays favoured, with over one atom a nm² of its foreign elements on the face, through all the doses (in unlimited growth, the precursor's) of the last cycle, or of most of the last ones where they swing. One usually is after some dose, so a real film may be impure. Growth doesn't count as self-limited where a longer dose of the precursor, or of a co-reactant with Al or Zn, was found to raise the deposit steeply, to several layers. All four functionals put every checked deposition from a halide, a carbonyl or RuO4 too far uphill, by about half of its enthalpy's mean size, so a lack of growth, or etching, may be false even where they agree. This model missed our pass mark against published processes (70% of each outcome right, and temperatures within 50 K, better than guessing their median and 75% in order). So did an earlier version, whose cases guided its changes. It ran at its own doses, on flat faces, and is fitted to no case, but wasn't built blind to any. Growth counted, self-limited or not, at any temperature that the paper tried, unless one foreign solid stayed favoured. The figures are rev-vdW-DF2's. Its new cases are too few for a pass. Of 6 processes that grew the metal, it grew it in 3, but all of those are just old cases with one more dose. In 6 that grew an oxide or a nitride, it grew no metal, but nothing else either. For 7 precursors, its temperatures of decomposition were a mean 219 K from the published ones (42% of the absolute temperature; +162 K with its sign), or 120 K (23%; +40 K) if their carbon can become graphite, against 85 K for guessing their median. Many of the published ones are only upper bounds, and one is disputed. On the old cases, which are no test of the changes, it grew the metal in 19 of the 24 that did (RPBE in 4, and rev-vdW-DF2 in 2 if every adsorbate crowds every other), and wrongly in 3 of the 11 that didn't. It was off by 78 K (16%; +58 K) in 18 lowest reported temperatures of growth, against 47 K for guessing, and by 267 K (50%; +255 K) in 8 of decomposition, or 126 K (24%; +37 K) with graphite, against 86 K. Temperatures outside 50 to 650 °C count as those ends, and without graphite 9 of the 15 precursors didn't decompose below 650 °C. Most of the processes that grew the metal burn the ligands of Ru, Rh or Ir, and none confirms the model's growth from a chloride, or of a silicide or an aluminide. The model also missed our pass mark on published processes for Co, Cu, Ni, Pt, W and four nitrides, with no silicide or aluminide among them. They were listed beforehand, but the model was then changed after runs on closely related cycles, and a few weren't calculated. In rev-vdW-DF2 it grew the metal in 13 of 15 that did (7 if every adsorbate crowds every other, and 4 in RPBE), though two of those were only a Cu precursor's own decomposition. The count stayed at 13 until more of nitrogen's steps were added, which made it 14, but that came after these results had been seen, so the gain is no test. It grew the metal in just 2 of 12 more that had been set aside as poorer tests. It grew a conducting nitride in 2 of 10 that did, and only from 450 °C. Of 28 that gave an oxide, another nitride or nothing, it wrongly grew the conductor in 11 (4 with that crowding), and nothing in 14. With O₂ or O₃ as the only co-reactant, all 12 processes of Co, Cu, Ni and W really gave oxides, but it gave the metal in 7. It was off by a mean 122 K (23% of the absolute temperature; +89 K with its sign) in 11 lowest reported temperatures of growth, most of all on the nitrides, against 79 K for guessing their median. In 11 temperatures of decomposition, many only bounds and none on Cu or Ni, it was off by 264 K (51%; +264 K), or 135 K (26%; +84 K) with graphite, against 66 K. Those figures count as 650 °C the 2 that didn't grow below that, and the 7 that didn't decompose (1 with graphite)."], "members": [{"member": "NiAl(100)", "note": "None up to 923 K in RPBE. Perhaps lower in rev-vdW-DF2, r²SCAN+rVV10 and optB88-vdW. The precursor's carbon has no sink in the model's main runs, so any that stays shuts the face, and limits the growth by assumption. A lack of deposition by the precursor alone, or a window's upper end, is therefore no sign that it's stable. In the other limit, if its carbon can also become graphite with no barrier, which may be too easy, the precursor alone still stops up to 650 °C in rev-vdW-DF2. Other residues, or fragments that don't reach bare C, can still shut the face, so that is no sign of stability either. In rev-vdW-DF2, optB88-vdW and RPBE the equations couldn't be integrated at some temperatures up to 400 °C, which count as giving no growth.", "rev-vdW-DF2": 323.0, "r²SCAN+rVV10": 323.0, "optB88-vdW": 323.0}, {"member": "NiAl(110)", "note": "None up to 923 K in RPBE. Perhaps lower in rev-vdW-DF2, r²SCAN+rVV10 and optB88-vdW. As the precursor lands, a ligand already lets go of much of its hold on the metal, so its binding includes that, and its first barriers aren't those of the whole molecule. Whether a search finds such a form is partly chance, and can make similar precursors' binding differ by over 2 eV. The precursor's carbon has no sink in the model's main runs, so any that stays shuts the face, and limits the growth by assumption. A lack of deposition by the precursor alone, or a window's upper end, is therefore no sign that it's stable. In the other limit, if its carbon can also become graphite with no barrier, which may be too easy, the precursor alone first goes on depositing at 450 °C in rev-vdW-DF2. Only bare C atoms and chains become graphite, so any other fragments can jam the face, and delay that by over 100 K.", "rev-vdW-DF2": 323.0, "r²SCAN+rVV10": 323.0, "optB88-vdW": 323.0}, {"member": "Ni₂Al₃(10-11)", "note": "Perhaps lower in optB88-vdW and RPBE. With shared crowding, 323 K. As the precursor lands, a ligand already lets go of much of its hold on the metal, so its binding includes that, and its first barriers aren't those of the whole molecule. Whether a search finds such a form is partly chance, and can make similar precursors' binding differ by over 2 eV. The precursor's carbon has no sink in the model's main runs, so any that stays shuts the face, and limits the growth by assumption. A lack of deposition by the precursor alone, or a window's upper end, is therefore no sign that it's stable. In the other limit, if its carbon can also become graphite with no barrier, which may be too easy, the precursor alone still stops up to 650 °C in rev-vdW-DF2. Other residues, or fragments that don't reach bare C, can still shut the face, so that is no sign of stability either. In RPBE the equations couldn't be integrated at some temperatures up to 400 °C, which count as giving no growth.", "rev-vdW-DF2": 348.0, "r²SCAN+rVV10": 398.0, "optB88-vdW": 323.0, "RPBE": 323.0}], "agreement": {"margin": 25.0, "all methods but RPBE": {"on_each_member's_sign": {"agree": 3, "disagree": 0}, "on_each_pair's_order": {"agree": 0, "disagree": 0, "too_close_to_tell": 3}}, "all methods": {"on_each_member's_sign": {"agree": 3, "disagree": 0}, "on_each_pair's_order": {"agree": 0, "disagree": 0, "too_close_to_tell": 3}}, "r²SCAN+rVV10 against rev-vdW-DF2": {"on_each_member's_sign": {"agree": 3, "disagree": 0}, "on_each_pair's_order": {"agree": 0, "disagree": 0, "too_close_to_tell": 3}, "mean_difference": 16.7, "mean_absolute_difference_as_percent_of_the_mean_size": 5.0, "mean_absolute_difference_in_changes_between_members_as_percent_of_their_mean_size": null}, "optB88-vdW against rev-vdW-DF2": {"on_each_member's_sign": {"agree": 3, "disagree": 0}, "on_each_pair's_order": {"agree": 0, "disagree": 0, "too_close_to_tell": 3}, "mean_difference": -8.33, "mean_absolute_difference_as_percent_of_the_mean_size": 2.5, "mean_absolute_difference_in_changes_between_members_as_percent_of_their_mean_size": null}}}, {"quantity": "the width of the film's window of self-limited growth up to 400 °C, in K (25 for each temperature in it)", "methods_and_checks": ["Our own mean-field simulations of thermal ALD on one face of the film, every 25 °C from 50 to 650 °C, with rate constants from plane-wave DFT: rev-vdW-DF2's structures and vibrations, and each functional's single points. Doses are 10 Pa of the precursor for 2 s and 100 Pa of each co-reactant for 10 s. optB88-vdW is close kin to rev-vdW-DF2, and RPBE has no dispersion, which can give a molecule a false barrier to landing. The model has only the film's own surface and buries free carbon only where a quantity says so, so it can miss the decomposition that ends a real window. It assumes that by-products never return, so that an uphill cycle can run, that a dose of Si or B limits itself, and that just one layer of a compound film can react in a cycle, and mixes freely. It also assumes that H and a co-reactant's own species don't crowd the precursor's, though in DFT's layers they do. Many windows rest on that, so a note gives rev-vdW-DF2's value with shared crowding where it differs. Each cycle has its own list of steps, whose choice can change a carbon-bearing precursor's growth hundreds of times, and decide whether there is any. A full layer can jam, since a step's products need their whole size in it, which can give a false lack of growth. Growth can be very sensitive to those sizes: making one residue 7% smaller cut one cycle's a hundredfold, and giving fragments that differ only in H their own sizes, in place of one, moved some onsets by over 200 K, in several functionals alike. Growth counts as the film's where it's near its composition, the precursor doesn't go on depositing with its residues, and no one foreign solid stays favoured, with over one atom a nm² of its foreign elements on the face, through all the doses (in unlimited growth, the precursor's) of the last cycle, or of most of the last ones where they swing. One usually is after some dose, so a real film may be impure. Growth doesn't count as self-limited where a longer dose of the precursor, or of a co-reactant with Al or Zn, was found to raise the deposit steeply, to several layers. All four functionals put every checked deposition from a halide, a carbonyl or RuO4 too far uphill, by about half of its enthalpy's mean size, so a lack of growth, or etching, may be false even where they agree. This model missed our pass mark against published processes (70% of each outcome right, and temperatures within 50 K, better than guessing their median and 75% in order). So did an earlier version, whose cases guided its changes. It ran at its own doses, on flat faces, and is fitted to no case, but wasn't built blind to any. Growth counted, self-limited or not, at any temperature that the paper tried, unless one foreign solid stayed favoured. The figures are rev-vdW-DF2's. Its new cases are too few for a pass. Of 6 processes that grew the metal, it grew it in 3, but all of those are just old cases with one more dose. In 6 that grew an oxide or a nitride, it grew no metal, but nothing else either. For 7 precursors, its temperatures of decomposition were a mean 219 K from the published ones (42% of the absolute temperature; +162 K with its sign), or 120 K (23%; +40 K) if their carbon can become graphite, against 85 K for guessing their median. Many of the published ones are only upper bounds, and one is disputed. On the old cases, which are no test of the changes, it grew the metal in 19 of the 24 that did (RPBE in 4, and rev-vdW-DF2 in 2 if every adsorbate crowds every other), and wrongly in 3 of the 11 that didn't. It was off by 78 K (16%; +58 K) in 18 lowest reported temperatures of growth, against 47 K for guessing, and by 267 K (50%; +255 K) in 8 of decomposition, or 126 K (24%; +37 K) with graphite, against 86 K. Temperatures outside 50 to 650 °C count as those ends, and without graphite 9 of the 15 precursors didn't decompose below 650 °C. Most of the processes that grew the metal burn the ligands of Ru, Rh or Ir, and none confirms the model's growth from a chloride, or of a silicide or an aluminide. The model also missed our pass mark on published processes for Co, Cu, Ni, Pt, W and four nitrides, with no silicide or aluminide among them. They were listed beforehand, but the model was then changed after runs on closely related cycles, and a few weren't calculated. In rev-vdW-DF2 it grew the metal in 13 of 15 that did (7 if every adsorbate crowds every other, and 4 in RPBE), though two of those were only a Cu precursor's own decomposition. The count stayed at 13 until more of nitrogen's steps were added, which made it 14, but that came after these results had been seen, so the gain is no test. It grew the metal in just 2 of 12 more that had been set aside as poorer tests. It grew a conducting nitride in 2 of 10 that did, and only from 450 °C. Of 28 that gave an oxide, another nitride or nothing, it wrongly grew the conductor in 11 (4 with that crowding), and nothing in 14. With O₂ or O₃ as the only co-reactant, all 12 processes of Co, Cu, Ni and W really gave oxides, but it gave the metal in 7. It was off by a mean 122 K (23% of the absolute temperature; +89 K with its sign) in 11 lowest reported temperatures of growth, most of all on the nitrides, against 79 K for guessing their median. In 11 temperatures of decomposition, many only bounds and none on Cu or Ni, it was off by 264 K (51%; +264 K), or 135 K (26%; +84 K) with graphite, against 66 K. Those figures count as 650 °C the 2 that didn't grow below that, and the 7 that didn't decompose (1 with graphite)."], "members": [{"member": "NiAl(100)", "note": "The precursor's carbon has no sink in the model's main runs, so any that stays shuts the face, and limits the growth by assumption. A lack of deposition by the precursor alone, or a window's upper end, is therefore no sign that it's stable. In the other limit, if its carbon can also become graphite with no barrier, which may be too easy, the precursor alone still stops up to 650 °C in rev-vdW-DF2. Other residues, or fragments that don't reach bare C, can still shut the face, so that is no sign of stability either. In rev-vdW-DF2, optB88-vdW and RPBE the equations couldn't be integrated at some temperatures up to 400 °C, which count as giving no growth.", "rev-vdW-DF2": 0.0, "r²SCAN+rVV10": 0.0, "optB88-vdW": 0.0, "RPBE": 0.0}, {"member": "NiAl(110)", "note": "As the precursor lands, a ligand already lets go of much of its hold on the metal, so its binding includes that, and its first barriers aren't those of the whole molecule. Whether a search finds such a form is partly chance, and can make similar precursors' binding differ by over 2 eV. The precursor's carbon has no sink in the model's main runs, so any that stays shuts the face, and limits the growth by assumption. A lack of deposition by the precursor alone, or a window's upper end, is therefore no sign that it's stable. In the other limit, if its carbon can also become graphite with no barrier, which may be too easy, the precursor alone first goes on depositing at 450 °C in rev-vdW-DF2. Only bare C atoms and chains become graphite, so any other fragments can jam the face, and delay that by over 100 K. Near or below the simulated amounts of Al(CH3)*, DFT's layers rebuild the face or react, so their saturation is unsure, and a real face may go on reacting.", "rev-vdW-DF2": 0.0, "r²SCAN+rVV10": 0.0, "optB88-vdW": 0.0, "RPBE": 0.0}, {"member": "Ni₂Al₃(10-11)", "note": "As the precursor lands, a ligand already lets go of much of its hold on the metal, so its binding includes that, and its first barriers aren't those of the whole molecule. Whether a search finds such a form is partly chance, and can make similar precursors' binding differ by over 2 eV. The precursor's carbon has no sink in the model's main runs, so any that stays shuts the face, and limits the growth by assumption. A lack of deposition by the precursor alone, or a window's upper end, is therefore no sign that it's stable. In the other limit, if its carbon can also become graphite with no barrier, which may be too easy, the precursor alone still stops up to 650 °C in rev-vdW-DF2. Other residues, or fragments that don't reach bare C, can still shut the face, so that is no sign of stability either. In RPBE the equations couldn't be integrated at some temperatures up to 400 °C, which count as giving no growth.", "rev-vdW-DF2": 0.0, "r²SCAN+rVV10": 0.0, "optB88-vdW": 0.0, "RPBE": 0.0}], "agreement": {"margin": 25.0, "all methods but RPBE": {"on_each_member's_sign": {"agree": 0, "disagree": 0, "too_close_to_tell": 3}, "on_each_pair's_order": {"agree": 0, "disagree": 0, "too_close_to_tell": 3}}, "all methods": {"on_each_member's_sign": {"agree": 0, "disagree": 0, "too_close_to_tell": 3}, "on_each_pair's_order": {"agree": 0, "disagree": 0, "too_close_to_tell": 3}}, "r²SCAN+rVV10 against rev-vdW-DF2": {"on_each_member's_sign": {"agree": 0, "disagree": 0, "too_close_to_tell": 3}, "on_each_pair's_order": {"agree": 0, "disagree": 0, "too_close_to_tell": 3}, "mean_difference": 0.0, "mean_absolute_difference_as_percent_of_the_mean_size": null, "mean_absolute_difference_in_changes_between_members_as_percent_of_their_mean_size": null}, "optB88-vdW against rev-vdW-DF2": {"on_each_member's_sign": {"agree": 0, "disagree": 0, "too_close_to_tell": 3}, "on_each_pair's_order": {"agree": 0, "disagree": 0, "too_close_to_tell": 3}, "mean_difference": 0.0, "mean_absolute_difference_as_percent_of_the_mean_size": null, "mean_absolute_difference_in_changes_between_members_as_percent_of_their_mean_size": null}, "RPBE against rev-vdW-DF2": {"on_each_member's_sign": {"agree": 0, "disagree": 0, "too_close_to_tell": 3}, "on_each_pair's_order": {"agree": 0, "disagree": 0, "too_close_to_tell": 3}, "mean_difference": 0.0, "mean_absolute_difference_as_percent_of_the_mean_size": null, "mean_absolute_difference_in_changes_between_members_as_percent_of_their_mean_size": null}}}]}